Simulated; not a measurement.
{"title": "Electromigration barriers: the Al vacancy in Al6Re", "crystal": {"formula": "Al6Re", "structure": "space group Cmcm", "space group": "Cmcm (63)", "r²SCAN conventional cell's edges in Å, and its angles": [7.59, 6.573, 8.999, 90.0, 90.0, 90.0]}, "method": "Plane-wave PAW DFT in our DFT code, in a periodic cell of 112 sites, at the perfect crystal's lattice at 0 K, with no spin–orbit coupling or zero-point energy. The learned potential PET-MAD proposed the starting structures, and gives none of the values. Structures and vibrations are r²SCAN's, without spin, with 0.25 eV of Gaussian smearing and k-points about 0.24 Å⁻¹ apart. Energies are single points on an interpolated mesh that is three times as fine, extrapolated from 0.15 eV of smearing to none, each with a search for lower electronic and magnetic states at 0.35 Å⁻¹. PBEsol and RPBE take those structures, scaled to their own volumes of the crystal. The smooth cutoff's middle is 420 eV in r²SCAN and 360 eV in the others. Each energy is corrected to zero pressure, by r²SCAN's stress and bulk modulus. The vibrations of the saddle of hop 1 were run separately, in 4 minutes on an H100, and aren't among its listed runs.", "lab_check": "This method missed its lab check. The main method differed from the measured values of 12 energies of vacancies' formation and migration by 12% on average; 5 elements' activation energies of self-diffusion by 3% on average; 5 elements' diffusion coefficients at high temperatures by a factor of 6.9 on average (all too low); 7 tracers' activation energies in compounds by 27% on average (5 too high); and 4 tracers' diffusion coefficients in compounds by a factor of 110 on average (all too low). Those are in Al, Co, Cu, Mo, MoSi2, Ni2Si, Ni3Al, NiAl, TiAl and W, and we found no firm value for Ru, Rh or Ir. Only the compounds' tracers were outside our limits. Compounds were taken as exactly stoichiometric, though a slight excess of one element can move their energies by more than these misses.", "our_tests": "In r²SCAN, in five or six crystals of high symmetry, cells of over twice the size moved 24 single defects' formation energies by 2% on average (0.13 eV at most), and 10 vacancies' barriers by 2% (0.08 eV). One of those cells' 9 searches for an interstitial missed its lowest form, by 0.2 eV. Denser k-points moved such energies by under 1% on average, and prefactors by up to threefold. A second search, on another potential, repeated 20 of 20 defects' barriers, and VASP's single points differed on 13 by under 1% on average (0.04 eV at most). A search can still miss a lower form or route. ", "about": "As this defect travels it carries 1 Al atom the other way. A migration barrier is the highest saddle of the lowest route found on which the defect advances without end, over the lowest form that has the same atoms, which needn't lie on that route. How much it carries depends on its number too, so the activation energy adds its formation energy, with atoms taken from or given to the bulk. That is an effective energy at 300 °C, with the chemical potentials that the bulk's single defects set at the exact composition. Rates are from classical harmonic transition-state theory, with the forms in equilibrium with each other, and are poor for barriers under about 0.15 eV. All methods use r²SCAN's vibrations of all the free atoms, in which any mode under 1.0 THz counts as that, but for a saddle's unstable one. Diffusion is that of a walk on the listed hops. A hop with no prefactor of its own takes that of r²SCAN's limiting one, and a form with no vibrations of its own takes the entropy of r²SCAN's lowest. The walk's count of parallel paths can be threefold off. The temperatures stand for a working chip, an accelerated test and the hottest step in making its wiring, at zero pressure. The current's force isn't calculated here. Lengths are in Å, volumes in Å³, charges in e and moments in μB. Bader charges are rough, and are left out where the program found their basins unstable.", "search": {"about": "The potential tried hops of near atoms of either element into an empty site, and of two in a chain where one alone fell back. The defect had to stay within about 5 Å across, with at most three further misplaced atoms or empty sites. It sought no saddle over 7 eV. r²SCAN screened the likely hops by single points, and refined the lowest routes by climbing-image elastic bands.", "on the potential": {"forms": 16, "elastic bands": 95}, "in r²SCAN": {"single points": 13, "relaxations": 2, "elastic bands": 5}}, "effective formation energy of its lowest form, eV": {"r²SCAN": 1.25, "PBEsol": 1.25, "RPBE": 1.09, "spread": "0.16 eV, or 13% of their mean size"}, "supercell": [[0.0, 13.1459, 0.0], [-7.59, 6.573, -8.9986], [-7.59, -6.573, 8.9986]], "perfect crystal, in r²SCAN": {"Al": {}, "Re": {}}, "forms, with energies over each method's lowest": [{"form": 1, "energy, eV": {"r²SCAN": 0.0, "PBEsol": 0.0, "RPBE": 0.0}, "in r²SCAN": {"parts": [{"part": "Al vacancy", "site's multiplicity and symmetry": "8, m..", "neighbours": {"Al": "1 at 2.30, 1 at 2.40, 2 at 2.74, 2 at 2.79, 2 at 2.88, 2 at 2.92", "Re": "1 at 2.55"}, "neighbours in the perfect cell": {"Al": "1 at 2.51, 1 at 2.69, 2 at 2.76, 2 at 2.90, 2 at 2.95, 2 at 2.96", "Re": "1 at 2.52"}}], "structure": {"elements, in order": "Al95Re16", "positions": [[-6.2737, -3.2446, 4.4922], [-6.2895, 9.9739, 0.0208], [-8.9063, -3.2447, 4.4923], [-7.59, 7.4445, 5.3967], [-8.891, 9.9725, 0.0209], [-7.5902, -5.7181, 8.08], [-7.5897, -0.752, 3.3052], [-6.2202, 7.9481, 2.2491], [-8.9643, -1.3748, 6.7615], [-8.9596, 7.948, 2.2497], [-6.216, -1.3748, 6.7615], [-8.915, 3.2823, -0.0087], [-6.2647, 3.263, 4.4903], [-6.2649, 3.2827, -0.0087], [-8.9156, 3.2631, 4.4903], [-7.5903, 0.8061, 5.3796], [-7.5899, 5.716, 0.918], [-7.5899, 0.8487, 8.0721], [-7.5901, 5.7013, 3.5956], [-6.221, 1.3653, 2.1856], [-8.9562, 5.1927, 6.7417], [-8.9587, 1.3656, 2.1856], [-6.2241, 5.1927, 6.7415], [-5.1229, 6.5496, 0.0026], [-10.0563, 13.1646, -4.491], [-2.4653, 6.5745, 0.0001], [-5.1232, 6.5676, 4.4952], [-11.3808, 10.7225, -3.5986], [-3.8121, 8.9953, 0.8993], [-11.3947, 10.7199, -0.919], [-3.8133, 9.0132, 3.5725], [-2.4206, 4.657, 2.256], [-12.756, 1.9224, -2.2682], [-5.1632, 4.6518, 2.2533], [-9.9937, 1.8958, -2.2146], [-1.3256, 9.8501, -0.0026], [-6.2667, 3.2576, -4.4949], [-13.8542, 9.85, -0.0027], [-8.9134, 3.2578, -4.4948], [-7.5903, 13.9652, -3.4731], [-7.5898, 18.8617, -8.08], [-7.59, 0.8077, -0.668], [-7.59, 5.703, -5.397], [-6.2161, 14.5212, -6.7563], [-8.9552, 5.2, -2.263], [-8.9637, 14.5214, -6.7563], [-6.225, 5.1998, -2.2634], [-5.1499, -0.0121, 0.006], [-10.0617, 6.5764, -4.4967], [-2.4758, 0.0035, -0.0037], [-5.1344, 0.0037, 4.487], [-11.3745, 4.1377, -3.5807], [-3.7842, 2.4211, 0.9071], [-11.391, 4.1452, -0.9098], [-3.8084, 2.4193, 3.583], [-2.4399, 11.2162, 2.2564], [-12.7606, 8.4805, -2.2621], [-5.2284, 11.2673, 2.1991], [-10.0088, 8.4983, -2.2059], [-1.3267, 3.2824, 0.0039], [-6.2616, 9.8531, -4.491], [-13.8536, 3.2824, 0.0039], [-8.9184, 9.8532, -4.491], [-7.59, 7.4287, -3.5618], [-7.5902, 12.283, -8.0846], [-7.5902, 7.4711, -0.8753], [-7.5898, 12.307, -5.3977], [-6.2207, 7.9444, -6.7489], [-8.9597, 11.7958, -2.2446], [-8.9591, 7.9444, -6.7488], [-6.2206, 11.7957, -2.2451], [-12.7147, 6.5749, 0.0004], [-10.0569, 6.5674, 4.4956], [-10.0571, 6.5505, 0.0028], [-5.1238, 13.1641, -4.4908], [-3.7996, 10.7226, -3.5985], [-11.3682, 8.9952, 0.8996], [-3.7854, 10.7197, -0.919], [-11.3665, 9.0131, 3.5727], [-10.0165, 4.6518, 2.2531], [-5.1866, 1.8957, -2.2143], [-12.7593, 4.6572, 2.256], [-2.4243, 1.9223, -2.2681], [-12.7043, 0.0032, -0.0039], [-10.0456, 0.004, 4.4867], [-10.0302, -0.0114, 0.0057], [-5.1183, 6.5766, -4.4971], [-3.8058, 4.1376, -3.5808], [-11.396, 2.4214, 0.9071], [-3.7889, 4.1451, -0.9099], [-11.3714, 2.4193, 3.583], [-9.9513, 11.2673, 2.1992], [-5.1715, 8.4983, -2.2055], [-12.7397, 11.2163, 2.2563], [-2.4197, 8.4804, -2.2622], [-7.59, 10.1165, 2.2648], [-7.5902, -3.5739, 6.7485], [-7.5898, 3.5809, 2.2428], [-7.5902, 2.9825, 6.7419], [-3.7937, 6.8593, 2.2492], [-11.4011, 12.8579, -2.2556], [-7.5898, 16.7185, -6.7516], [-7.5901, 2.9935, -2.24], [-3.7893, 0.2854, 2.247], [-11.3813, 6.2849, -2.2466], [-7.5899, 10.1527, -6.7384], [-7.5902, 9.5848, -2.2431], [-11.386, 6.8593, 2.2496], [-3.7793, 12.8578, -2.2552], [-11.3904, 0.2855, 2.2465], [-3.799, 6.2849, -2.247]]}}}], "hops, with energies likewise": [{"hop": 1, "from form": 1, "to form": 1, "moves": ["Al goes 2.76 Å, from Al's site to Al's site", "Al goes 2.76 Å, from Al's site to Al's site"], "saddle, eV": {"r²SCAN": 0.36, "PBEsol": 0.31, "RPBE": 0.32}, "r²SCAN Vineyard prefactor from form 1, THz": 4.3}, {"hop": 2, "from form": 1, "to form": 1, "moves": ["Al goes 2.11 Å along about ⟨001⟩, from Al's site to Al's site"], "saddle, eV": {"r²SCAN": 0.5, "PBEsol": 0.43, "RPBE": 0.42}, "r²SCAN Vineyard prefactor from form 1, THz": 12.0}, {"hop": 3, "from form": 1, "to form": 1, "moves": ["Al goes 2.1 Å along about ⟨02-1⟩, from Al's site to Al's site"], "saddle, eV": {"r²SCAN": 0.71, "PBEsol": 0.57, "RPBE": 0.54}, "r²SCAN Vineyard prefactor from form 1, THz": 6.5}, {"hop": 4, "from form": 1, "to form": 1, "moves": ["Al goes 2.8 Å, from Al's site to Al's site", "Al goes 2.72 Å, from Al's site to Al's site"], "saddle, eV": {"r²SCAN": 0.82, "PBEsol": 0.76, "RPBE": 0.75}, "r²SCAN Vineyard prefactor from form 1, THz": 3.5}], "directions": {"along a": {"the hops in one period of r²SCAN's route, each in some orientation and sense": [4], "limiting hop": {"r²SCAN": 4, "PBEsol": 4, "RPBE": 4}, "migration barrier, eV": {"r²SCAN": 0.82, "PBEsol": 0.76, "RPBE": 0.75, "spread": "0.07 eV, or 9% of their mean size"}, "activation energy, with its formation, eV": {"r²SCAN": 2.06, "PBEsol": 2.01, "RPBE": 1.83, "spread": "0.23 eV, or 12% of their mean size"}, "r²SCAN migration volume": -1.2, "rates": {"r²SCAN unstable mode, i THz": 2.4, "r²SCAN Vineyard prefactor from form 1, in the fixed cell, THz": 3.5, "prefactor with thermal expansion, as used, THz": 2.5, "log10 of the passages over one such saddle each way, per second, over the number of defects in the lowest form": {"100 °C": {"r²SCAN": 1.4, "PBEsol": 2.1, "RPBE": 2.3, "spread": 0.9}, "300 °C": {"r²SCAN": 5.2, "PBEsol": 5.7, "RPBE": 5.8, "spread": 0.6}, "400 °C": {"r²SCAN": 6.3, "PBEsol": 6.7, "RPBE": 6.8, "spread": 0.5}}}, "log10 of the defect's own diffusion coefficient at 300 °C, in cm²/s": {"r²SCAN": -9.3, "PBEsol": -8.9, "RPBE": -8.7}, "limiting saddle, in r²SCAN": {"moving atoms": [{"element": "Al", "off the straight line": 0.51, "neighbours": {"Al": "1 at 2.55, 1 at 2.67, 1 at 2.73, 1 at 2.76, 1 at 2.91, 1 at 2.93, 1 at 3.01", "Re": "1 at 2.57, 1 at 2.93"}}, {"element": "Al", "off the straight line": 0.47, "neighbours": {"Al": "1 at 2.55, 1 at 2.64, 1 at 2.67, 1 at 2.76, 1 at 2.87, 1 at 2.97, 1 at 3.01, 1 at 3.24", "Re": "1 at 2.83, 1 at 3.09"}}], "structure": {"elements, in order": "Al95Re16", "positions": [[-6.3073, -3.335, 4.5308], [-6.2513, 9.7756, 0.0037], [-8.9069, -3.1781, 4.4758], [-7.6136, 7.4257, 5.425], [-8.8637, 9.9998, 0.0062], [-7.6422, -5.725, 8.0931], [-7.5155, -0.6935, 3.2964], [-6.2038, 7.9666, 2.2768], [-8.982, -1.3818, 6.7894], [-8.9502, 8.0028, 2.2611], [-6.2243, -1.3686, 6.7588], [-8.9399, 3.2939, -0.0187], [-6.266, 3.2797, 4.4863], [-6.2947, 3.3222, -0.0319], [-8.9242, 3.2758, 4.4921], [-7.6148, 0.8032, 5.3994], [-7.6023, 5.7579, 0.93], [-7.6045, 0.8622, 8.0862], [-7.6114, 5.7258, 3.5953], [-6.1699, 1.5167, 2.1808], [-8.9713, 5.1895, 6.7051], [-8.9654, 1.3962, 2.1751], [-6.2296, 5.1871, 6.7581], [-5.1356, 6.6077, -0.0017], [-10.0641, 13.0677, -4.5019], [-2.4804, 6.5849, -0.0013], [-5.146, 6.5216, 4.4924], [-11.398, 10.6516, -3.6187], [-3.7792, 9.024, 0.9878], [-11.3956, 10.717, -0.9251], [-3.7626, 8.8736, 3.7248], [-2.4427, 4.6441, 2.2048], [-12.7607, 1.9106, -2.2753], [-5.1799, 4.6583, 2.2156], [-10.0189, 1.8881, -2.2736], [-1.3468, 9.9113, -0.0107], [-6.2713, 3.3285, -4.5067], [-13.8619, 9.8229, 0.0029], [-8.906, 3.2458, -4.4932], [-7.6003, 13.943, -3.4945], [-7.5299, 18.8477, -8.0787], [-7.6173, 0.8428, -0.7344], [-7.6063, 5.7128, -5.4138], [-6.2114, 14.5173, -6.7433], [-8.9738, 5.2028, -2.3038], [-8.9595, 14.5098, -6.7658], [-6.2207, 5.1847, -2.2168], [-6.0513, -0.7065, 0.7125], [-10.0801, 6.6608, -4.5172], [-2.4553, -0.3282, 0.05], [-5.1317, 0.1072, 4.5135], [-11.3982, 4.2195, -3.668], [-4.1736, 1.5586, 0.0592], [-11.4025, 4.1158, -0.9624], [-3.7926, 2.5036, 3.3097], [-2.3948, 11.2051, 2.324], [-12.7684, 8.4887, -2.24], [-5.0276, 11.061, 2.5989], [-10.0125, 8.5009, -2.2089], [-1.3707, 3.2846, -0.0012], [-6.2875, 9.9216, -4.4944], [-13.8708, 3.2662, -0.0008], [-8.9458, 9.8294, -4.5148], [-7.5877, 7.4423, -3.6066], [-7.588, 12.2676, -8.1066], [-7.6151, 7.4245, -0.9411], [-7.6164, 12.2973, -5.4306], [-6.2359, 7.9434, -6.719], [-8.9722, 11.773, -2.2637], [-9.0277, 7.9313, -6.8594], [-6.2223, 11.8181, -2.0808], [-12.7151, 6.5819, 0.0069], [-10.0841, 6.5919, 4.5228], [-10.0667, 6.5456, 0.0112], [-5.1443, 13.1074, -4.4779], [-3.8134, 10.759, -3.5877], [-11.353, 9.0094, 0.9133], [-3.8686, 10.697, -0.9255], [-11.3823, 9.0303, 3.6018], [-10.0353, 4.6674, 2.2746], [-5.2391, 1.91, -2.3588], [-12.7707, 4.6624, 2.2513], [-2.4379, 1.9669, -2.265], [-12.7006, 0.0328, -0.014], [-10.0417, -0.0315, 4.4829], [-10.0456, 0.0081, -0.0151], [-5.1108, 6.5102, -4.5054], [-3.7997, 4.113, -3.4905], [-11.4124, 2.4652, 0.9413], [-3.803, 4.1595, -0.6886], [-11.3974, 2.4041, 3.6265], [-9.9202, 11.2983, 2.1887], [-5.1781, 8.4826, -2.3018], [-12.7179, 11.2162, 2.2322], [-2.4365, 8.4888, -2.2558], [-7.5172, 10.1887, 2.2368], [-7.5995, -3.5779, 6.7498], [-7.6214, 3.6169, 2.2405], [-7.602, 2.9853, 6.7417], [-3.7948, 6.8504, 2.2498], [-11.4169, 12.8383, -2.2679], [-7.5839, 16.7091, -6.7463], [-7.6191, 2.9912, -2.2632], [-3.8522, 0.2211, 2.2326], [-11.3869, 6.2958, -2.242], [-7.6159, 10.1374, -6.7597], [-7.5955, 9.5696, -2.2578], [-11.3862, 6.8758, 2.2647], [-3.7822, 12.9042, -2.2174], [-11.3857, 0.2976, 2.2391], [-3.8053, 6.2822, -2.2366]]}}}, "along b": {"the hops in one period of r²SCAN's route, each in some orientation and sense": [3, 1], "limiting hop": {"r²SCAN": 3, "PBEsol": 3, "RPBE": 3}, "migration barrier, eV": {"r²SCAN": 0.71, "PBEsol": 0.57, "RPBE": 0.54, "spread": "0.17 eV, or 28% of their mean size"}, "activation energy, with its formation, eV": {"r²SCAN": 1.95, "PBEsol": 1.82, "RPBE": 1.63, "spread": "0.33 eV, or 18% of their mean size"}, "r²SCAN migration volume": 1.3, "rates": {"r²SCAN unstable mode, i THz": 5.2, "r²SCAN Vineyard prefactor from form 1, in the fixed cell, THz": 6.5, "prefactor with thermal expansion, as used, THz": 9.7, "log10 of the passages over one such saddle each way, per second, over the number of defects in the lowest form": {"100 °C": {"r²SCAN": 3.4, "PBEsol": 5.3, "RPBE": 5.7, "spread": 2.3}, "300 °C": {"r²SCAN": 6.8, "PBEsol": 8.0, "RPBE": 8.2, "spread": 1.4}, "400 °C": {"r²SCAN": 7.7, "PBEsol": 8.7, "RPBE": 8.9, "spread": 1.2}}}, "log10 of the defect's own diffusion coefficient at 300 °C, in cm²/s": {"r²SCAN": -7.9, "PBEsol": -6.7, "RPBE": -6.4}, "limiting saddle, in r²SCAN": {"moving atoms": [{"element": "Al", "off the straight line": 0.0, "neighbours": {"Al": "2 at 2.53, 4 at 2.95"}}], "structure": {"elements, in order": "Al95Re16", "positions": [[-6.2735, -3.2434, 4.4857], [-6.2836, 9.9743, 0.0118], [-8.9064, -3.2435, 4.4856], [-7.59, 7.4417, 5.3939], [-8.8965, 9.9723, 0.0118], [-7.59, -5.7155, 8.0756], [-7.5897, -0.7677, 3.3374], [-6.2272, 7.9555, 2.2458], [-8.9641, -1.3765, 6.7586], [-8.9528, 7.9555, 2.2464], [-6.216, -1.3763, 6.7588], [-8.8965, 3.1705, -0.0118], [-6.2652, 3.2788, 4.4881], [-6.2835, 3.1729, -0.0118], [-8.9153, 3.279, 4.4881], [-7.5902, 0.815, 5.3717], [-7.5902, 5.6762, 0.8736], [-7.5902, 0.8465, 8.069], [-7.5901, 5.7242, 3.558], [-6.2023, 1.3647, 2.2172], [-8.9505, 5.1926, 6.7383], [-8.9776, 1.3645, 2.2177], [-6.2297, 5.1925, 6.7381], [-5.1205, 6.5722, -0.0002], [-10.0527, 13.16, -4.4868], [-2.4639, 6.5724, -0.0002], [-5.1258, 6.575, 4.4872], [-11.3795, 10.7273, -3.5988], [-3.8047, 9.0036, 0.9014], [-11.4126, 10.7127, -0.9286], [-3.8117, 9.0182, 3.5697], [-2.4175, 4.6671, 2.2659], [-12.7496, 1.931, -2.2654], [-5.1677, 4.6488, 2.2181], [-9.9678, 1.8708, -2.202], [-1.323, 9.8511, -0.0028], [-6.2737, 3.2429, -4.4857], [-13.857, 9.8516, -0.0027], [-8.9065, 3.2436, -4.4856], [-7.5903, 13.9135, -3.3369], [-7.5902, 18.8614, -8.0754], [-7.5901, 0.0, -0.0002], [-7.5899, 5.7041, -5.3938], [-6.216, 14.5223, -6.7585], [-8.953, 5.1904, -2.2457], [-8.9642, 14.5222, -6.7587], [-6.2272, 5.1903, -2.2464], [-5.0571, -0.0001, 0.0003], [-10.0543, 6.5711, -4.4872], [-2.4373, 0.0006, 0.0001], [-5.1274, -0.0144, 4.4869], [-11.3683, 4.1276, -3.5695], [-3.7674, 2.4332, 0.9287], [-11.3753, 4.1425, -0.9011], [-3.8006, 2.4185, 3.5988], [-2.4305, 11.215, 2.2656], [-12.7626, 8.4787, -2.2658], [-5.2124, 11.2753, 2.2016], [-10.0125, 8.4972, -2.2183], [-1.3231, 3.2944, 0.0028], [-6.2649, 9.8672, -4.4881], [-13.8572, 3.2946, 0.0028], [-8.915, 9.8675, -4.4881], [-7.5901, 7.4223, -3.5588], [-7.59, 12.2992, -8.0692], [-7.5898, 7.469, -0.8745], [-7.59, 12.3312, -5.3719], [-6.2297, 7.9533, -6.7383], [-8.9778, 11.781, -2.217], [-8.9504, 7.9534, -6.738], [-6.2025, 11.7812, -2.2172], [-12.7162, 6.5734, 0.0001], [-10.0543, 6.5745, 4.4874], [-10.0596, 6.5739, 0.0001], [-5.1275, 13.1598, -4.4865], [-3.801, 10.7271, -3.5984], [-11.3755, 9.0043, 0.9023], [-3.7673, 10.7131, -0.9282], [-11.3681, 9.0176, 3.5705], [-10.0126, 4.6488, 2.2174], [-5.2126, 1.8704, -2.2013], [-12.7626, 4.6673, 2.2663], [-2.4306, 1.9311, -2.2657], [-12.7428, -0.0008, 0.0001], [-10.0526, -0.0137, 4.4867], [-10.123, 0.0011, -0.0003], [-5.1258, 6.5719, -4.4875], [-3.8119, 4.1282, -3.5704], [-11.4129, 2.4327, 0.9281], [-3.8045, 4.1418, -0.9021], [-11.3791, 2.419, 3.5983], [-9.9672, 11.2758, 2.2011], [-5.1675, 8.4972, -2.2177], [-12.7495, 11.2149, 2.266], [-2.4176, 8.4786, -2.2662], [-7.59, 10.1445, 2.2429], [-7.59, -3.5725, 6.7446], [-7.5902, 3.5732, 2.2468], [-7.5901, 2.9804, 6.7352], [-3.7976, 6.863, 2.2452], [-11.4132, 12.8582, -2.2558], [-7.5902, 16.7183, -6.7446], [-7.59, 3.0016, -2.2429], [-3.767, 0.2877, 2.2559], [-11.3825, 6.2829, -2.2452], [-7.5899, 10.1656, -6.7352], [-7.5899, 9.5727, -2.2468], [-11.3825, 6.8631, 2.2455], [-3.7669, 12.8582, -2.2555], [-11.4131, 0.2877, 2.2556], [-3.7977, 6.2828, -2.2456]]}}}, "along c": {"the hops in one period of r²SCAN's route, each in some orientation and sense": [2, 1, 2, 1], "limiting hop": {"r²SCAN": 2, "PBEsol": 2, "RPBE": 2}, "migration barrier, eV": {"r²SCAN": 0.5, "PBEsol": 0.43, "RPBE": 0.42, "spread": "0.09 eV, or 19% of their mean size"}, "activation energy, with its formation, eV": {"r²SCAN": 1.75, "PBEsol": 1.67, "RPBE": 1.5, "spread": "0.25 eV, or 15% of their mean size"}, "r²SCAN migration volume": 1.5, "rates": {"r²SCAN unstable mode, i THz": 4.2, "r²SCAN Vineyard prefactor from form 1, in the fixed cell, THz": 12.0, "prefactor with thermal expansion, as used, THz": 19.0, "log10 of the passages over one such saddle each way, per second, over the number of defects in the lowest form": {"100 °C": {"r²SCAN": 6.5, "PBEsol": 7.5, "RPBE": 7.6, "spread": 1.1}, "300 °C": {"r²SCAN": 8.9, "PBEsol": 9.5, "RPBE": 9.6, "spread": 0.7}, "400 °C": {"r²SCAN": 9.5, "PBEsol": 10.1, "RPBE": 10.2, "spread": 0.7}}}, "log10 of the defect's own diffusion coefficient at 300 °C, in cm²/s": {"r²SCAN": -6.3, "PBEsol": -5.7, "RPBE": -5.6}, "limiting saddle, in r²SCAN": {"moving atoms": [{"element": "Al", "off the straight line": 0.07, "neighbours": {"Re": "1 at 2.41", "Al": "2 at 2.60, 2 at 2.75"}}], "structure": {"elements, in order": "Al95Re16", "positions": [[-6.2849, -3.2268, 4.4771], [-6.285, 9.9181, 0.0222], [-8.8949, -3.2261, 4.4771], [-7.59, 7.4514, 5.4006], [-8.8949, 9.919, 0.0221], [-7.5901, -5.7053, 8.0793], [-7.5899, -0.6794, 2.2496], [-6.2051, 7.9181, 2.25], [-8.9598, -1.3538, 6.7264], [-8.975, 7.9182, 2.25], [-6.2203, -1.3539, 6.7263], [-8.9166, 3.2856, -0.0072], [-6.2635, 3.2855, 4.5065], [-6.2635, 3.285, -0.0073], [-8.9166, 3.2854, 4.5065], [-7.59, 0.7999, 5.1896], [-7.5901, 5.7256, 0.9077], [-7.5901, 0.8147, 7.9805], [-7.5901, 5.7252, 3.592], [-6.1623, 1.4986, 2.2497], [-8.9555, 5.1968, 6.7643], [-9.0177, 1.4985, 2.2495], [-6.2247, 5.1967, 6.7645], [-5.117, 6.5558, -0.0025], [-10.0493, 13.1423, -4.4862], [-2.4594, 6.569, -0.013], [-5.117, 6.5551, 4.5019], [-11.3794, 10.7176, -3.5781], [-3.8001, 8.9835, 0.9027], [-11.3917, 10.7221, -0.9], [-3.8, 8.9834, 3.5968], [-2.4139, 4.6544, 2.25], [-12.7531, 1.9291, -2.2872], [-5.155, 4.6539, 2.2495], [-9.9937, 1.8943, -2.2194], [-1.322, 9.8298, -0.0058], [-6.268, 3.2568, -4.4936], [-13.8581, 9.8296, -0.0058], [-8.912, 3.2565, -4.4936], [-7.59, 13.9606, -3.4811], [-7.59, 18.8538, -8.0948], [-7.59, 0.8003, -0.6901], [-7.5902, 5.7076, -5.4029], [-6.2192, 14.5174, -6.7488], [-8.9554, 5.1967, -2.2654], [-8.9608, 14.5174, -6.7492], [-6.2245, 5.1966, -2.2651], [-5.1572, 0.0019, 0.03], [-10.0687, 6.5819, -4.4977], [-2.4787, 0.0088, -0.0016], [-5.1574, 0.0009, 4.4692], [-11.3784, 4.1491, -3.5992], [-3.7762, 2.4244, 0.905], [-11.3908, 4.1445, -0.9212], [-3.7765, 2.4238, 3.5952], [-2.4199, 11.2242, 2.2496], [-12.7765, 8.4673, -2.28], [-5.163, 11.1762, 2.2495], [-10.0171, 8.5021, -2.2125], [-1.3252, 3.29, -0.0086], [-6.2648, 9.863, -4.4906], [-13.855, 3.2898, -0.0086], [-8.9152, 9.8628, -4.4906], [-7.5899, 7.441, -3.5808], [-7.5901, 12.304, -8.0921], [-7.5901, 7.4506, -0.9021], [-7.59, 12.304, -5.4058], [-6.2205, 7.9435, -6.7487], [-8.9598, 11.7919, -2.227], [-8.9595, 7.9436, -6.7487], [-6.2204, 11.7919, -2.227], [-12.7207, 6.5692, -0.013], [-10.0632, 6.5552, 4.5019], [-10.0631, 6.5552, -0.0025], [-5.1307, 13.1422, -4.4862], [-3.8005, 10.7175, -3.5781], [-11.38, 8.9835, 0.9026], [-3.7882, 10.722, -0.9], [-11.3798, 8.9835, 3.5967], [-10.0252, 4.6539, 2.2497], [-5.1863, 1.8945, -2.22], [-12.7662, 4.6544, 2.2497], [-2.427, 1.9291, -2.2874], [-12.7014, 0.009, -0.0015], [-10.0226, 0.0007, 4.4692], [-10.0228, 0.0014, 0.0301], [-5.1113, 6.5817, -4.4977], [-3.8015, 4.1493, -3.5994], [-11.4037, 2.4242, 0.9048], [-3.7894, 4.1444, -0.9213], [-11.4037, 2.4239, 3.5949], [-10.0169, 11.1761, 2.2494], [-5.163, 8.5021, -2.2124], [-12.7601, 11.2241, 2.2497], [-2.4036, 8.4671, -2.2798], [-7.5899, 10.0605, 2.2496], [-7.5901, -3.5615, 6.7376], [-7.59, 3.6146, 2.2495], [-7.5901, 2.9882, 6.7399], [-3.7833, 6.8498, 2.2497], [-11.3969, 12.8586, -2.2474], [-7.59, 16.7169, -6.749], [-7.59, 2.9883, -2.2407], [-3.7977, 0.2839, 2.2496], [-11.3732, 6.2856, -2.2517], [-7.59, 10.1549, -6.7489], [-7.5901, 9.5842, -2.2383], [-11.3967, 6.8499, 2.2497], [-3.7834, 12.8586, -2.2474], [-11.3823, 0.2839, 2.2497], [-3.807, 6.2856, -2.2516]]}}}}, "for reference, copper's vacancy, calculated alike": {"migration barrier, eV": {"r²SCAN": 0.81, "PBEsol": 0.82, "RPBE": 0.69}, "activation energy, with its formation, eV": {"r²SCAN": 1.96, "PBEsol": 2.07, "RPBE": 1.68}}, "run_times": ["r²SCAN relaxation of the crystal, and its stresses in each functional, in our DFT code (14 atoms): 154 s on 16 vCPUs (Intel Xeon).", "r²SCAN relaxation in our DFT code, 2 runs (111 to 112 atoms): 28 to 58 s each on 16 vCPUs (AMD EPYC, Intel Xeon).", "r²SCAN single point, with a search for lower electronic states, in our DFT code, 6 runs (111 to 112 atoms): 17 to 26 s each on one H100.", "PBEsol single point, with a search for lower electronic states, in our DFT code, 6 runs (111 to 112 atoms): 12 to 16 s each on one H100.", "RPBE single point, with a search for lower electronic states, in our DFT code, 6 runs (111 to 112 atoms): 12 to 14 s each on one H100.", "r²SCAN vibrations in our DFT code, 2 runs (112 atoms): 17 s each on one H100.", "search for forms and paths on a learned potential (111 atoms): 781 s on 16 vCPUs (AMD EPYC).", "r²SCAN single points on proposed structures in our DFT code, 3 runs (111 atoms): 7 to 12 s each on one H100.", "r²SCAN relaxation in our DFT code (111 atoms): 8 s on one H100.", "r²SCAN climbing-image elastic band in our DFT code, 5 runs (111 atoms): 15 to 27 s each on one H100.", "r²SCAN vibrations, for some of the atoms, in our DFT code, 16 runs (111 atoms): 50 to 76 s each on one H100.", "r²SCAN vibrations, for some of the atoms, in our DFT code, 2 runs (111 atoms): 1,277 to 3,569 s each on 16 vCPUs (AMD EPYC, Intel Xeon)."]}